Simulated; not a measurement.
{"series": "Pd clusters on Cu(111)", "what_changes": "the number of atoms", "about": "These values are gathered from the members' own records, and the series may have further members that aren't given here. A pair of members is compared in the methods that have both. The methods disagree on it if two put it in opposite orders, each by more than any stated margin, and it's otherwise too close to tell if one is within that margin. Signs are counted likewise. A percentage is null where the mean size is within the margin. Agreement between methods doesn't show that they're right.", "quantities": [{"quantity": "binding of the last atom, against a lone adatom, in eV", "methods_and_checks": ["Slab DFT in our DFT code, on the lowest flat and heaped clusters that a search with learned potentials and DFT found. Each semilocal method relaxed those, and any hybrid's or VASP's values are single points. A positive binding is a gain. One that breaks or much stretches a bond of the slab counts as reacted, and is used only where no other was found, or where most clusters react. A cluster is heaped if an atom sits on top of others, or stands over 1.2 Å above one and clearly further from the slab, so an upright one counts. Any other is called flat, and can be tilted, puckered or even three-dimensional. Either may be a saddle. This method missed our own marks against measurements. In r²SCAN+rVV10, dimers' binding on metals had a median error of 47% (0.09 eV; always guessing the measured median gives 34%), too strong in 6 of 14, with the right sign in 10 of 11 changes over 0.1 eV. Lone atoms' binding, nearly all on metals, had a median error of 26% (0.53 eV; always guessing the measured median gives 15%), too strong in 21 of 26, with the right sign in 48 of 62 changes over 0.1 eV. Whether the flat cluster of six is the lower gave the observed wetting in 50 of 59 pairs, and wrongly said 'wets' in 9 and 'does not wet' in 0, while guessing that metals alone are wetted gets 50. No nitride, silica or passivated face was among these. The search can miss a form's lowest cluster, and the slab, its mesh or a sheet's cell can be too small. A search of twice the effort from another seed, on 25 random pairs whose surface mostly stays intact, ended over 0.1 eV lower for 8 of 129 structures and as much higher for 1 (by at most 1.2 eV, or 11% of that one's binding against free atoms). It found 6 forms that the first hadn't, and missed 3. With a denser mesh (and a metal one layer thicker) or a wider sheet, the binding per atom of 12 clusters of four against free atoms moved by at most 0.09 eV (2%). Heaped less flat moved by at most 0.11 eV (10% of its mean size), but for one case whose new search missed the lowest heap, by 2.0 eV."], "members": [{"member": "2 atoms", "note": "Its own record lists doubts.", "r²SCAN+rVV10": 0.37, "RPBE": 0.26, "PBEsol": 0.39}, {"member": "3 atoms", "note": "Its own record lists doubts.", "r²SCAN+rVV10": 0.55, "RPBE": 0.39, "PBEsol": 0.59}, {"member": "4 atoms", "note": "Its own record lists doubts.", "r²SCAN+rVV10": 0.61, "RPBE": 0.41, "PBEsol": 0.65}, {"member": "5 atoms", "note": "Its own record lists doubts.", "r²SCAN+rVV10": 0.69, "RPBE": 0.47, "PBEsol": 0.74}, {"member": "6 atoms", "note": "Its own record lists doubts.", "r²SCAN+rVV10": 0.77, "RPBE": 0.52, "PBEsol": 0.81}], "agreement": {"margin": 0.05, "all methods": {"on_each_member's_sign": {"agree": 5, "disagree": 0}, "on_each_pair's_order": {"agree": 8, "disagree": 0, "too_close_to_tell": 2}}, "RPBE against r²SCAN+rVV10": {"on_each_member's_sign": {"agree": 5, "disagree": 0}, "on_each_pair's_order": {"agree": 8, "disagree": 0, "too_close_to_tell": 2}, "mean_difference": -0.188, "mean_absolute_difference_as_percent_of_the_mean_size": 31.4, "mean_absolute_difference_in_changes_between_members_as_percent_of_their_mean_size": 36.2}, "PBEsol against r²SCAN+rVV10": {"on_each_member's_sign": {"agree": 5, "disagree": 0}, "on_each_pair's_order": {"agree": 10, "disagree": 0}, "mean_difference": 0.038, "mean_absolute_difference_as_percent_of_the_mean_size": 6.4, "mean_absolute_difference_in_changes_between_members_as_percent_of_their_mean_size": 6.4}}}, {"quantity": "energy per atom over the bulk metal, in eV", "methods_and_checks": ["Slab DFT in our DFT code, on the lowest flat and heaped clusters that a search with learned potentials and DFT found. Each semilocal method relaxed those, and any hybrid's or VASP's values are single points. A positive binding is a gain. One that breaks or much stretches a bond of the slab counts as reacted, and is used only where no other was found, or where most clusters react. A cluster is heaped if an atom sits on top of others, or stands over 1.2 Å above one and clearly further from the slab, so an upright one counts. Any other is called flat, and can be tilted, puckered or even three-dimensional. Either may be a saddle. This method missed our own marks against measurements. In r²SCAN+rVV10, dimers' binding on metals had a median error of 47% (0.09 eV; always guessing the measured median gives 34%), too strong in 6 of 14, with the right sign in 10 of 11 changes over 0.1 eV. Lone atoms' binding, nearly all on metals, had a median error of 26% (0.53 eV; always guessing the measured median gives 15%), too strong in 21 of 26, with the right sign in 48 of 62 changes over 0.1 eV. Whether the flat cluster of six is the lower gave the observed wetting in 50 of 59 pairs, and wrongly said 'wets' in 9 and 'does not wet' in 0, while guessing that metals alone are wetted gets 50. No nitride, silica or passivated face was among these. The search can miss a form's lowest cluster, and the slab, its mesh or a sheet's cell can be too small. A search of twice the effort from another seed, on 25 random pairs whose surface mostly stays intact, ended over 0.1 eV lower for 8 of 129 structures and as much higher for 1 (by at most 1.2 eV, or 11% of that one's binding against free atoms). It found 6 forms that the first hadn't, and missed 3. With a denser mesh (and a metal one layer thicker) or a wider sheet, the binding per atom of 12 clusters of four against free atoms moved by at most 0.09 eV (2%). Heaped less flat moved by at most 0.11 eV (10% of its mean size), but for one case whose new search missed the lowest heap, by 2.0 eV."], "members": [{"member": "2 atoms", "note": "Its own record lists doubts.", "r²SCAN+rVV10": 0.71, "RPBE": 0.44, "PBEsol": 0.78}, {"member": "3 atoms", "note": "Its own record lists doubts.", "r²SCAN+rVV10": 0.59, "RPBE": 0.36, "PBEsol": 0.65}, {"member": "4 atoms", "note": "Its own record lists doubts.", "r²SCAN+rVV10": 0.51, "RPBE": 0.31, "PBEsol": 0.56}, {"member": "5 atoms", "note": "Its own record lists doubts.", "r²SCAN+rVV10": 0.45, "RPBE": 0.27, "PBEsol": 0.5}, {"member": "6 atoms", "note": "Its own record lists doubts.", "r²SCAN+rVV10": 0.4, "RPBE": 0.23, "PBEsol": 0.44}], "agreement": {"margin": 0.04, "all methods": {"on_each_member's_sign": {"agree": 5, "disagree": 0}, "on_each_pair's_order": {"agree": 8, "disagree": 0, "too_close_to_tell": 2}}, "RPBE against r²SCAN+rVV10": {"on_each_member's_sign": {"agree": 5, "disagree": 0}, "on_each_pair's_order": {"agree": 8, "disagree": 0, "too_close_to_tell": 2}, "mean_difference": -0.21, "mean_absolute_difference_as_percent_of_the_mean_size": 39.5, "mean_absolute_difference_in_changes_between_members_as_percent_of_their_mean_size": 32.9}, "PBEsol against r²SCAN+rVV10": {"on_each_member's_sign": {"agree": 5, "disagree": 0}, "on_each_pair's_order": {"agree": 10, "disagree": 0}, "mean_difference": 0.054, "mean_absolute_difference_as_percent_of_the_mean_size": 10.2, "mean_absolute_difference_in_changes_between_members_as_percent_of_their_mean_size": 9.2}}}, {"quantity": "heaped less flat, for the whole cluster (positive if flat is lower), in eV", "methods_and_checks": ["Slab DFT in our DFT code, on the lowest flat and heaped clusters that a search with learned potentials and DFT found. Each semilocal method relaxed those, and any hybrid's or VASP's values are single points. A positive binding is a gain. One that breaks or much stretches a bond of the slab counts as reacted, and is used only where no other was found, or where most clusters react. A cluster is heaped if an atom sits on top of others, or stands over 1.2 Å above one and clearly further from the slab, so an upright one counts. Any other is called flat, and can be tilted, puckered or even three-dimensional. Either may be a saddle. This method missed our own marks against measurements. In r²SCAN+rVV10, dimers' binding on metals had a median error of 47% (0.09 eV; always guessing the measured median gives 34%), too strong in 6 of 14, with the right sign in 10 of 11 changes over 0.1 eV. Lone atoms' binding, nearly all on metals, had a median error of 26% (0.53 eV; always guessing the measured median gives 15%), too strong in 21 of 26, with the right sign in 48 of 62 changes over 0.1 eV. Whether the flat cluster of six is the lower gave the observed wetting in 50 of 59 pairs, and wrongly said 'wets' in 9 and 'does not wet' in 0, while guessing that metals alone are wetted gets 50. No nitride, silica or passivated face was among these. The search can miss a form's lowest cluster, and the slab, its mesh or a sheet's cell can be too small. A search of twice the effort from another seed, on 25 random pairs whose surface mostly stays intact, ended over 0.1 eV lower for 8 of 129 structures and as much higher for 1 (by at most 1.2 eV, or 11% of that one's binding against free atoms). It found 6 forms that the first hadn't, and missed 3. With a denser mesh (and a metal one layer thicker) or a wider sheet, the binding per atom of 12 clusters of four against free atoms moved by at most 0.09 eV (2%). Heaped less flat moved by at most 0.11 eV (10% of its mean size), but for one case whose new search missed the lowest heap, by 2.0 eV."], "members": [{"member": "4 atoms", "note": "Its own record lists doubts.", "r²SCAN+rVV10": 1.54, "RPBE": 1.1, "PBEsol": 1.4}, {"member": "5 atoms", "note": "Its own record lists doubts.", "r²SCAN+rVV10": 1.11, "RPBE": 0.8, "PBEsol": 1.01}, {"member": "6 atoms", "note": "Its own record lists doubts.", "r²SCAN+rVV10": 0.94, "RPBE": 0.74, "PBEsol": 0.88}], "agreement": {"margin": 0.05, "all methods": {"on_each_member's_sign": {"agree": 3, "disagree": 0}, "on_each_pair's_order": {"agree": 3, "disagree": 0}}, "RPBE against r²SCAN+rVV10": {"on_each_member's_sign": {"agree": 3, "disagree": 0}, "on_each_pair's_order": {"agree": 3, "disagree": 0}, "mean_difference": -0.317, "mean_absolute_difference_as_percent_of_the_mean_size": 26.5, "mean_absolute_difference_in_changes_between_members_as_percent_of_their_mean_size": 40.0}, "PBEsol against r²SCAN+rVV10": {"on_each_member's_sign": {"agree": 3, "disagree": 0}, "on_each_pair's_order": {"agree": 3, "disagree": 0}, "mean_difference": -0.1, "mean_absolute_difference_as_percent_of_the_mean_size": 8.4, "mean_absolute_difference_in_changes_between_members_as_percent_of_their_mean_size": 13.3}}}]}